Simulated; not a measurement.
{"material": "Fm-3m ThP(100) on I-42d ZnSnP₂(100)", "family": "metals on semiconductors and insulators", "design": {"substrate": "ZnSnP2", "film": "ThP", "fit": 1}, "method": "One abrupt interface between two stoichiometric slabs in vacuum, at 0 K, with the film strained to the substrate. Indices are on the axes of each space group's standard setting. Each crystal was relaxed beforehand in r²SCAN+rVV10 in VASP. The learned potential PET-MAD ranked its faces and endings, and with D3 chose the arrangement, and but for magnetic metals and some other magnets set the film's thinning and inner displacements and each slab's far face, which DFT holds as they are. r²SCAN+rVV10 in our DFT code (PAW, 480 eV, dipole correction) relaxed up to 6 Å on each side of the interface, and the same atoms of each slab alone, for up to three pairs of endings. The values are those of the pair with the highest work of separation less the cost of its two cuts, which is the potential's less what the bare slabs gain in DFT. Band edges are those of the unstrained bulk crystals in HSE06, plus any spin–orbit shift from r²SCAN in VASP, lined up by the atoms' potentials in each slab's middle, and followed to the interface along any field there.", "check_against_measurements": {"summary": "The barriers were compared with published measurements on 249 pairs, whatever face was measured and with a pair's two barriers related by its measured gap, and were 0.45 eV off for electrons and 0.53 for holes (root mean square), with the largest misses on wide gaps. Their differences between two substrates under one metal beat predicting none, though for electrons only narrowly without the gaps of over 5 eV, but those between two metals on one substrate didn't: they were 0.44 eV off against 0.38, though 70% of those measured at 0.2 eV or more had the right sign. The works were compared with those of 62 pairs, mostly from liquid drops on ceramics or glass and then raised by 28% (the median by which the solid metals' calculated surface energies exceed their liquids' measured surface tensions), and were 0.76 J/m² too high on average, most of all on nitrides, SiC and diamond, and their differences were worse than predicting none (1.04 against 0.54 J/m²). The dipole is unchecked. Where two metals' barriers were calculated to differ by 0.65 eV or more, the measured difference was typically a third of that, so a ranking of metals is the calculation's, and may not hold in real contacts. The 25 electron barriers that were calculated at 0.6 eV or less, with 1.5 eV or more for holes, were 0.5 eV too low on average. About a fifth of the library was added after this comparison: most of its magnets, ordered alloys and semimetals, every crystal of over 24 atoms, and those with Pr, Nd or a noble gas. Eleven electron barriers with those metals, seven of them Cr's, were then 0.77 eV off, or 0.43 without Cr on BN, which was 2.2 eV too low. Three more were stopped unfinished.", "properties": {"electron barrier": {"bar": "missed, with an error in a change of substrate of 0.63 eV, against a bar of 0.40 and 1.31 for predicting no change", "least_change_taken_as_resolved": "0.65 eV"}, "hole barrier": {"bar": "missed, with an error in a change of substrate of 0.80 eV, against a bar of 0.40 and 1.71 for predicting no change", "least_change_taken_as_resolved": "0.8 eV"}}, "failed": {"a barrier's change between two metals on one substrate": "an error of 0.44 eV, against a bar of 0.40 and 0.38 for predicting no change", "work of separation": "an error in a change of 1.04 J/m², against a bar of 0.45 and 0.54 for predicting no change"}}, "warnings": ["Nothing tests how far the two crystals would react in time, or whether this interface could be grown. Other faces, endings or oxygen contents can give very different values."], "caution": "Some of these results are doubtful; see the notes after them.", "substrate": {"formula": "ZnSnP2", "space_group": "I-42d", "lattice_lengths_A": [5.631, 5.631, 11.285], "face": "(100)", "cells_in_the_ending": 1, "outer_planes_before_relaxing": "P₂, Zn₂Sn₂ at 1.5 Å, P₄ at 2.9 Å (the cut goes through a plane of P₄, and leaves it partly filled, with P₂)", "on_the_relaxed_bare_face": "each element's outermost atom lies at a depth of 0.0 Å for P, 1.4 Å for Sn and 1.6 Å for Zn", "hse06_gap_eV": 1.72, "r2scan_rvv10_gap_without_spin_orbit_coupling_eV": 1.29, "spin_orbit_coupling_included": true, "bare_ionisation_energy_eV": 5.56, "bare_electron_affinity_eV": 3.84}, "film": {"formula": "ThP", "space_group": "Fm-3m", "lattice_lengths_A": [5.854, 5.854, 5.854], "face": "(100)", "cells_in_the_ending": 1, "outer_planes_before_relaxing": "ThP, ThP at 2.9 Å", "on_the_relaxed_bare_face": "each element's outermost atom lies at a depth of 0.0 Å for P and 0.2 Å for Th", "note": "The lattice lengths are the unstrained crystal's, and the bare levels the strained film's.", "bare_work_function_eV": 2.88}, "fit": "4 cells of ThP(100) on 1 of ZnSnP₂(100), with [001] along [010], in 63.5 Å² and 96 atoms; the film is strained by −3.6% and −3.8% in the plane and +0.8% along its normal", "values": {"electron_barrier_eV": 0.57, "hole_barrier_eV": 1.15, "work_of_separation_J_per_m2": 1.1, "shortest_distance_across_A": 2.93, "interface_dipole_eV": -1.53}, "standard_errors": {}, "definitions": {"electron_barrier_eV": "The substrate's conduction edge less the Fermi level.", "hole_barrier_eV": "The Fermi level less the substrate's valence edge.", "work_of_separation_J_per_m2": "The energy to part the interface into two relaxed slabs, with the film still strained.", "shortest_distance_across_A": "The shortest distance between an atom of the substrate and one of the film.", "interface_dipole_eV": "How far joining raises the film's levels against the substrate's, from where a common vacuum level puts them."}, "search": ["the learned potential PET-MAD, with D3's dispersion, relaxed 32 placings, and has a work of separation of 1.06 J/m² for this one", "ZnSnP₂ ends, before relaxing and in one cell of its face, in P₂, Zn₂Sn₂ at 1.5 Å, P₄ at 2.9 Å (the cut goes through a plane of P₄, and leaves it partly filled, with P₂)", "ThP ends, before relaxing and in one cell of its face, in ThP, ThP at 2.9 Å"], "other_endings": [], "bonding": "shortest distance across 2.93 Å (Th–P, the film's atom first); contacts within 1.17 times their covalent radii and 0.7 Å of both atoms' shortest: Th–P 6.3 per nm² at 2.93–2.95 Å", "structure": {"cell_A": [[5.631, 0.0, 0.0], [0.0, 11.285, 0.0], [0.0, 0.0, 48.0]], "symbols": "P P Zn Zn Sn Sn P P P P Zn Zn Sn Sn P P P P Zn Zn Sn Sn P P P P Zn Zn Sn Sn P P P P Zn Zn Sn Sn P P P P Zn Zn Sn Sn P P P P Zn Zn Sn Sn P P P P Zn Zn Sn Sn P P Th P Th P Th P Th P Th P Th P Th P Th P Th P Th P Th P Th P Th P Th P Th P Th P", "substrate_atoms": 64, "positions_from_the_learned_potential_A": [[3.42, 9.41, 7.09], [1.91, 7.8, 7.12], [2.51, 6.19, 8.72], [0.53, 2.21, 8.98], [2.36, 0.15, 8.51], [5.53, 8.64, 8.54], [1.47, 4.25, 9.74], [4.26, 1.26, 9.92], [4.21, 7.05, 10.01], [1.33, 9.9, 10.21], [5.59, 11.28, 11.44], [2.81, 8.47, 11.37], [0.03, 5.6, 11.39], [2.88, 2.81, 11.35], [4.22, 9.87, 12.67], [1.53, 7.05, 12.8], [1.28, 1.41, 12.8], [4.22, 4.23, 12.92], [2.82, 5.64, 14.2], [0.0, 2.82, 14.2], [2.82, 11.28, 14.2], [0.0, 8.46, 14.2], [1.41, 4.23, 15.49], [4.35, 1.41, 15.61], [4.1, 7.05, 15.61], [1.41, 9.87, 15.73], [0.0, 0.0, 17.02], [2.82, 8.46, 17.02], [0.0, 5.64, 17.02], [2.82, 2.82, 17.02], [4.22, 9.87, 18.3], [1.53, 7.05, 18.43], [1.28, 1.41, 18.43], [4.22, 4.23, 18.55], [2.82, 5.64, 19.83], [0.0, 2.82, 19.83], [2.82, 0.0, 19.83], [0.0, 8.46, 19.83], [1.41, 4.23, 21.12], [4.35, 1.41, 21.24], [4.1, 7.05, 21.24], [1.41, 9.87, 21.36], [0.0, 0.0, 22.65], [2.82, 8.46, 22.65], [0.0, 5.64, 22.65], [2.82, 2.82, 22.65], [4.22, 9.87, 23.93], [1.52, 7.06, 24.07], [1.3, 1.38, 24.07], [4.24, 4.22, 24.16], [2.83, 5.61, 25.44], [0.02, 2.83, 25.44], [2.82, 11.24, 25.5], [5.57, 8.44, 25.46], [1.41, 4.25, 26.71], [4.33, 1.43, 26.84], [4.14, 6.97, 26.91], [1.37, 9.79, 27.07], [0.3, 0.33, 28.06], [2.31, 7.85, 28.05], [0.37, 5.91, 28.32], [2.9, 2.95, 28.26], [1.55, 1.38, 29.67], [4.4, 4.43, 29.68], [2.98, 8.54, 40.69], [0.17, 8.54, 40.91], [0.17, 8.55, 37.86], [2.98, 8.55, 37.88], [2.98, 8.55, 34.94], [0.16, 8.54, 34.87], [0.17, 8.53, 32.01], [2.98, 8.55, 31.85], [2.98, 2.9, 40.69], [0.17, 2.9, 40.91], [0.17, 2.91, 37.86], [2.98, 2.9, 37.88], [2.98, 2.91, 35.0], [0.16, 2.9, 34.86], [0.17, 2.9, 31.81], [2.99, 2.91, 32.16], [0.17, 0.08, 40.69], [2.98, 0.08, 40.91], [2.98, 0.08, 37.86], [0.16, 0.08, 37.88], [0.14, 0.08, 34.97], [2.95, 0.08, 34.87], [2.93, 0.1, 31.93], [0.09, 0.04, 32.05], [0.17, 5.72, 40.69], [2.98, 5.72, 40.91], [2.98, 5.73, 37.86], [0.16, 5.73, 37.88], [0.18, 5.72, 34.98], [2.99, 5.73, 34.87], [3.02, 5.71, 31.93], [0.22, 5.74, 32.08]], "relaxed_positions_A": [[3.42, 9.41, 7.09], [1.91, 7.8, 7.12], [2.51, 6.19, 8.72], [0.53, 2.21, 8.98], [2.36, 0.15, 8.51], [5.53, 8.64, 8.54], [1.47, 4.25, 9.74], [4.26, 1.26, 9.92], [4.21, 7.05, 10.01], [1.33, 9.9, 10.21], [5.59, 11.28, 11.44], [2.81, 8.47, 11.37], [0.03, 5.6, 11.39], [2.88, 2.81, 11.35], [4.22, 9.87, 12.67], [1.53, 7.05, 12.8], [1.28, 1.41, 12.8], [4.22, 4.23, 12.92], [2.82, 5.64, 14.2], [0.0, 2.82, 14.2], [2.82, 11.28, 14.2], [0.0, 8.46, 14.2], [1.41, 4.23, 15.49], [4.35, 1.41, 15.61], [4.1, 7.05, 15.61], [1.41, 9.87, 15.73], [0.0, 0.0, 17.02], [2.82, 8.46, 17.02], [0.0, 5.64, 17.02], [2.82, 2.82, 17.02], [4.22, 9.87, 18.3], [1.53, 7.05, 18.43], [1.28, 1.41, 18.43], [4.22, 4.23, 18.55], [2.82, 5.64, 19.83], [0.0, 2.82, 19.83], [2.82, 0.0, 19.83], [0.0, 8.46, 19.83], [1.41, 4.23, 21.12], [4.35, 1.41, 21.24], [4.1, 7.05, 21.24], [1.41, 9.87, 21.36], [0.0, 0.0, 22.65], [2.82, 8.46, 22.65], [0.0, 5.64, 22.65], [2.82, 2.82, 22.65], [4.22, 9.87, 23.93], [1.52, 7.07, 24.07], [1.3, 1.38, 24.07], [4.24, 4.22, 24.16], [2.83, 5.61, 25.44], [0.03, 2.82, 25.44], [2.83, 11.24, 25.5], [5.56, 8.45, 25.47], [1.42, 4.25, 26.7], [4.34, 1.44, 26.83], [4.16, 6.96, 26.91], [1.37, 9.8, 27.08], [0.32, 0.38, 28.06], [2.33, 7.87, 28.02], [0.38, 5.9, 28.34], [2.92, 2.97, 28.26], [1.59, 1.4, 29.66], [4.4, 4.46, 29.67], [2.98, 8.54, 40.75], [0.16, 8.54, 40.98], [0.16, 8.54, 37.93], [2.97, 8.54, 37.95], [2.97, 8.55, 34.96], [0.16, 8.54, 34.94], [0.16, 8.54, 32.08], [2.98, 8.55, 31.77], [2.98, 2.9, 40.75], [0.16, 2.9, 40.98], [0.16, 2.9, 37.93], [2.97, 2.9, 37.95], [2.98, 2.9, 35.06], [0.16, 2.9, 34.87], [0.17, 2.9, 31.76], [2.99, 2.91, 32.23], [0.16, 0.07, 40.75], [2.98, 0.08, 40.98], [2.97, 0.08, 37.93], [0.16, 0.08, 37.95], [0.14, 0.08, 35.02], [2.96, 0.09, 34.91], [2.88, 0.1, 31.94], [0.04, 0.05, 32.09], [0.16, 5.72, 40.75], [2.98, 5.72, 40.98], [2.97, 5.72, 37.93], [0.16, 5.72, 37.95], [0.18, 5.72, 35.03], [2.99, 5.72, 34.91], [3.06, 5.72, 31.95], [0.26, 5.74, 32.12]], "largest_force_eV_per_A": 0.021}, "notes_on_the_results": {"known_limit": "Against measurements of liquid metals on crystals with a gap, this method's works of separation did worse than predicting no change. They are those of ideal, clean faces, and can be many times the measured ones, above all on diamond, SiC and nitrides. Our DFT code often warns that a k-mesh, which is shifted off Γ, lacks the crystal's symmetry. For 107 bulk crystals with that warning, the HSE06 gaps were within 0.1 eV of VASP's. Its effect on the slabs is untested. ", "warnings": ["ZnSnP₂'s bare levels, and so the dipole, are those of its partly filled plane, and may be far from a real surface's. So may the line-up, where the crystals hardly bond."]}, "run_times": ["structure search with the learned potential PET-MAD and D3 (96 atoms): 168 s on 16 vCPUs (AMD EPYC).", "r²SCAN+rVV10 potentials and edges of a bulk crystal in our DFT code (8 atoms): 7 s on 16 vCPUs (AMD EPYC).", "HSE06 band edges of a bulk crystal in our DFT code (8 atoms): 9 s on 16 vCPUs (AMD EPYC).", "r²SCAN+rVV10 relaxation of a slab in our DFT code, 3 runs (32 to 96 atoms): 52 to 624 s each on 16 vCPUs (AMD EPYC, Intel Xeon).", "r²SCAN+rVV10 single point of a slab in our DFT code, 3 runs (32 to 96 atoms): 39 to 240 s each on 16 vCPUs (AMD EPYC, Intel Xeon)."]}